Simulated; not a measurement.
{"property": "how strain changes a point defect's energies", "host": "fluorite-type CaF2", "formula": "CaF2", "defect": "O on a site of F paired with an interstitial F", "symbol": "O_F–F_i", "method": "Plane-wave PAW DFT, in a supercell of 120 sites with one k-point away from Γ, Gaussian smearing of 0.01 eV and no symmetry, at 0 K and without vibrations, dispersion or spin–orbit coupling. Each charge starts from its own lowest site, structure and spin, which a search of many sites, rebonded shapes and random moves had found in r²SCAN and HSE06, without strain and with an older build. HSE06 relaxed the atoms to 0.005 eV/Å without strain, and to 0.01 at each strain of the series. DD-r²SCAN and r²SCAN each moved the atoms again, without strain. Each method has its own lattice and elastic constants, and its cutoff's middle is 510 eV in HSE06, 570 eV in DD-r²SCAN and 570 eV in r²SCAN. DD-r²SCAN is a dielectric-dependent global hybrid on r²SCAN, whose 45.6% of exact exchange is the inverse of r²SCAN's optical permittivity. G₀W₀ gives only the slope of the host's gap, on r²SCAN's orbitals and lattice and among 4×4×4 k-points. Each relaxed cell was searched for lower electronic states, with an open shell's net spin held. A strained one starts from the unstrained structure and magnetic order, so another form may come lower under strain. Dipoles come from the stress less the perfect supercell's, averaged over the defect's own symmetry. Charged formation energies have Kumagai and Oba's correction, with r²SCAN's static permittivity and its slope in the strain. Their dipoles take the band edge's own slope, in place of the program's estimated offset.", "known_error": "Against measurements, and as a share of their mean size, HSE06 missed the volumes of 12 dopants in Si, Ge, GaAs and diamond by 20% on average, the pressure shifts of 16 levels in Si, Ge, GaAs and InP by 19%, and the traceless dipoles of 6 defects in Si and diamond by 26%, with every clear sign right. Most of those levels' shifts are largely the band's own. No other host was checked, and so no oxide or nitride.", "definitions": "Strain and stress are positive in tension. The conventional cell's a lies along x and its b in the plane of x and y, and tensors are listed as xx, yy, zz, yz, xz and xy. The elastic dipole is minus the formation energy's slope in the strain, with the atoms' chemical potentials fixed. The relaxation volume is that energy's slope in the pressure, where 1 Å³ is 6.24 meV/GPa. It's the crystal's change of volume at a fixed number of sites. An atom's listed neighbours are only its nearest, and may leave out bonds that are over about a tenth longer. A charged defect's values depend on where its electrons go, and have the Fermi level tied to the valence band's top unless they name the conduction band. Where a strain splits either edge, dipoles and slopes take its mean, while the series takes the highest valence state and the lowest conduction one. Under biaxial strain the crystal is a film on the named plane with a free face, and under uniaxial stress a bar along the named direction with free sides, both by linear elasticity. Slopes are for the printed orientation under each equivalent plane or direction. The series takes at each sign the one that lowers the energy most, as if the defect could turn. Each charge is oriented and turned by itself, so the difference of two charges' printed slopes needn't be a level's.", "notes": ["At the charge 0: Another spin lay close in the search, so the spin is uncertain.", "By the search it can also take the charge -2, +1 and +2, at which it wasn't strained.", "All the methods share a supercell and k-point that needn't have the host's symmetry. Where an unpaired electron has nearly equal orbitals to choose from, that can pick one or turn the dipole."], "host_crystal": {"space_group": "Fm-3m", "a_b_c_Å": {"HSE06": [5.468, 5.468, 5.468], "DD-r²SCAN": [5.404, 5.404, 5.404], "r²SCAN": [5.438, 5.438, 5.438]}, "volume_per_atom_Å3": {"HSE06": 13.62, "DD-r²SCAN": 13.15, "r²SCAN": 13.4}, "bulk_modulus_GPa": {"HSE06": 83, "DD-r²SCAN": 95, "r²SCAN": 89}, "elastic_constants_in_HSE06_GPa": {"C11": 165, "C12": 43, "C44": 32}, "band_gap_eV": {"HSE06": 9.34, "DD-r²SCAN": 12.89, "r²SCAN": 8.03}, "gap_under_pressure_meV_per_GPa": {"HSE06": 76.0, "DD-r²SCAN": 70.9, "r²SCAN": 67.1, "G₀W₀": 65.9}, "dipole_to_add_per_unit_charge_for_the_conduction_band_in_HSE06_eV": [6.3, 6.3, 6.3, 0.0, 0.0, 0.0]}, "states": [{"charge": 0, "net_spin_μB": 0, "structure_in_HSE06": {"point_group_within_0.1_Å": "3m", "in_words": "One O has 1 F at 1.45 Å and 3 Ca at 2.38 Å, and lies 0.28 Å from a site of F, which in the perfect crystal has 4 neighbours at a mean 2.37 Å. One F lies between the sites, with 1 O at 1.45 Å and 3 Ca at 2.49 Å.", "nearest_atoms_Å": ["O -0.42 0.42 0.42", "F 0.42 -0.42 -0.42", "Ca -2.00 -0.85 -0.85", "Ca 0.84 2.00 -0.85", "Ca 0.84 -0.85 2.00"]}, "Bader_charges_and_volumes_in_HSE06": "O -0.54 e and 13.3 Å³; F -0.32 e and 9.6 Å³; the perfect host's Ca +1.71 e and 11.4 Å³; the perfect host's F -0.86 e and 14.6 Å³", "elastic_dipole_eV": {"HSE06": [4.9, 4.9, 4.9, -0.8, 0.8, 0.8], "DD-r²SCAN": [4.9, 4.9, 4.9, -1.1, 1.1, 1.1], "r²SCAN": [4.8, 4.8, 4.8, -0.9, 0.9, 0.9]}, "relaxation_volume_Å3": {"HSE06": 9.5, "DD-r²SCAN": 8.3, "r²SCAN": 8.7}, "slopes_of_the_formation_energy": {"meV_per_%_of_biaxial_strain": {"(0 0 1), (0 1 0), (1 0 0)": {"HSE06": -73, "DD-r²SCAN": -70, "r²SCAN": -70}}, "meV_per_%_of_strain_under_uniaxial_stress": {"[1 1 0], [1 0 1], [0 1 -1]": {"HSE06": -31, "DD-r²SCAN": -35, "r²SCAN": -32}, "[1 -1 0], [1 0 -1], [0 1 1]": {"HSE06": -7, "DD-r²SCAN": -4, "r²SCAN": -5}}}}, {"charge": -1, "net_spin_μB": 1, "structure_in_HSE06": {"point_group_within_0.04_Å": "3m", "in_words": "One O has 1 F at 2.17 Å and 4 Ca at 2.33 to 2.34 Å, and lies on a site of F, which in the perfect crystal has 4 neighbours at a mean 2.37 Å. One F lies between the sites, with 1 O at 2.17 Å, 3 Ca at 2.46 to 2.47 Å and 6 F at 2.49 to 2.60 Å. The largest moments, in μB, are 0.78 on O and 0.14 on F.", "nearest_atoms_Å": ["O -0.62 0.63 0.62", "F 0.62 -0.63 -0.62", "Ca -1.83 -0.78 -0.78", "Ca 0.78 1.83 -0.78", "Ca 0.78 -0.78 1.83", "Ca -1.98 1.97 1.98", "F -0.67 -2.32 0.66", "F 2.32 0.66 0.66", "F -0.66 0.66 -2.32", "F -0.63 -2.23 -2.23", "F 2.23 -2.23 0.63", "F 2.23 0.63 -2.23"]}, "Bader_charges_and_volumes_in_HSE06": "O -0.89 e and 15.0 Å³; F -0.76 e and 11.1 Å³", "elastic_dipole_eV": {"HSE06": [5.8, 5.8, 5.8, -0.4, 0.4, 0.4], "DD-r²SCAN": [5.9, 5.9, 5.9, -0.4, 0.4, 0.4], "r²SCAN": [5.7, 5.7, 5.7, -0.6, 0.6, 0.6]}, "relaxation_volume_Å3": {"HSE06": 11.1, "DD-r²SCAN": 10.0, "r²SCAN": 10.1}, "relaxation_volume_with_the_Fermi_level_at_the_conduction_band_Å3": {"HSE06": -1.0, "DD-r²SCAN": -1.3, "r²SCAN": -0.6}, "slopes_of_the_formation_energy": {"meV_per_%_of_biaxial_strain": {"(0 0 1), (0 1 0), (1 0 0)": {"HSE06": -86, "DD-r²SCAN": -85, "r²SCAN": -81}}, "meV_per_%_of_strain_under_uniaxial_stress": {"[1 1 0], [1 0 1], [0 1 -1]": {"HSE06": -28, "DD-r²SCAN": -29, "r²SCAN": -30}, "[1 -1 0], [1 0 -1], [0 1 1]": {"HSE06": -16, "DD-r²SCAN": -18, "r²SCAN": -13}}}}], "levels": [{"transition": "(0/-1)", "above_the_valence_band_eV": {"HSE06": 3.87, "DD-r²SCAN": 5.81, "r²SCAN": 2.59}, "growth_of_its_distance_from_the_valence_band_meV_per_GPa": {"HSE06": 11, "DD-r²SCAN": 11, "r²SCAN": 9}, "growth_of_its_distance_from_the_conduction_band_meV_per_GPa": {"HSE06": 65, "DD-r²SCAN": 60, "r²SCAN": 58}}], "agreement_of_the_methods": "Each of the defect's volumes and slopes has 3 methods. Of the 10 that aren't close to zero, they agree on every sign, and their range is a median 12% of the largest size. They agree on the order of the charges' volumes.", "series_in_HSE06": {"hydrostatic_pressure": {"volume_change_%": [-1.5, 0.0, 1.5], "pressure_GPa": [1.3, 0.0, -1.21], "band_gap_eV": [9.437, 9.341, 9.246], "charge_0": {"change_in_formation_energy_meV": [75, 0, -73], "mean_distance_from_O_to_its_1_nearest_F_Å": [1.447, 1.448, 1.448], "mean_distance_from_F_to_its_1_nearest_O_Å": [1.447, 1.448, 1.448]}, "charge_-1": {"change_in_formation_energy_meV": [88, 0, -86], "mean_distance_from_O_to_its_1_nearest_F_Å": [2.164, 2.166, 2.168], "mean_distance_from_F_to_its_1_nearest_O_Å": [2.164, 2.166, 2.168]}, "(0/-1)_above_the_valence_band_eV": [3.883, 3.869, 3.856]}, "biaxial_strain_on_(0 0 1)_unless_another_is_named": {"strain_%": [-2.0, -1.0, 0.0, 1.0, 2.0], "stress_GPa": [-3.94, -1.91, 0.0, 1.8, 3.49], "volume_change_per_unit_strain": 1.48, "band_gap_eV": [9.45, 9.402, 9.341, 9.188, 9.03], "rise_of_the_valence_top_beyond_its_mean_slope_meV": [63, 29, 0, 56, 113], "charge_0": {"change_in_formation_energy_meV": [146, 73, 0, -73, -147], "mean_distance_from_O_to_its_1_nearest_F_Å": [1.446, 1.447, 1.448, 1.448, 1.45], "mean_distance_from_F_to_its_1_nearest_O_Å": [1.446, 1.447, 1.448, 1.448, 1.45]}, "charge_-1": {"change_in_formation_energy_meV": [99, 54, 0, -144, -296], "mean_distance_from_O_to_its_1_nearest_F_Å": [2.169, 2.166, 2.166, 2.169, 2.175], "mean_distance_from_F_to_its_1_nearest_O_Å": [2.169, 2.166, 2.166, 2.169, 2.175]}, "(0/-1)_above_the_valence_band_eV": [3.822, 3.85, 3.869, 3.799, 3.721]}, "uniaxial_stress_along_[1 1 0]_unless_another_is_named": {"strain_%": [-1.0, 0.0, 1.0], "stress_GPa": [-0.98, 0.0, 0.94], "volume_change_per_unit_strain": 0.38, "band_gap_eV": [9.358, 9.341, 9.302], "rise_of_the_valence_top_beyond_its_mean_slope_meV": [7, 0, 14], "charge_0": {"direction": ["[1 -1 0]", null, "[1 1 0]"], "change_in_formation_energy_meV": [7, 0, -30], "mean_distance_from_O_to_its_1_nearest_F_Å": [1.447, 1.448, 1.447], "mean_distance_from_F_to_its_1_nearest_O_Å": [1.447, 1.448, 1.447]}, "charge_-1": {"direction": ["[1 -1 0]", null, "[1 1 0]"], "change_in_formation_energy_meV": [9, 0, -42], "mean_distance_from_O_to_its_1_nearest_F_Å": [2.161, 2.166, 2.162], "mean_distance_from_F_to_its_1_nearest_O_Å": [2.161, 2.166, 2.162]}, "(0/-1)_above_the_valence_band_eV": [3.871, 3.869, 3.858]}}, "run_times": ["HSE06 relaxation and search for lower states of the perfect supercell, in the DFT code (120 atoms): 22 s on one H200.", "HSE06 relaxation and search for lower states, in the DFT code, 2 runs (121 atoms): 24 to 26 s each on one H100.", "HSE06 relaxations and searches for lower states under strain of the perfect supercell, in the DFT code, 4 runs (120 atoms): 34 to 56 s each on one H200.", "HSE06 relaxations and searches for lower states under strain, in the DFT code, 2 runs (121 atoms): 131 to 148 s each on one H100.", "DD-r²SCAN relaxation and search for lower states of the perfect supercell, in the DFT code (120 atoms): 37 s on one H200.", "DD-r²SCAN relaxation and search for lower states, in the DFT code, 2 runs (121 atoms): 37 to 43 s each on one H100.", "r²SCAN relaxation and search for lower states of the perfect supercell, in the DFT code (120 atoms): 142 s on 8 vCPUs (AMD EPYC).", "r²SCAN relaxation and search for lower states, in the DFT code, 2 runs (121 atoms): 253 to 340 s each on 8 vCPUs (AMD EPYC 9755)."]}